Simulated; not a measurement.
{"formula": "Fr2Rh3S4", "space_group": "Fmmm", "property": "effective masses", "method": {"name": "r²SCAN+rVV10 without spin–orbit coupling or phonons, as the bare bands' conductivity masses, averaged over each edge's carriers at 300 K", "program": "The DFT code and BoltzTraP2 26.3.1", "known_error": "We have no test on magnets or on bands as narrow as its electrons', whose masses depend strongly on the functional, and whose real carriers often hop as small polarons."}, "notes": ["A carrier's mass is the harmonic mean over directions.", "The distance to the next band is the least at one k-point, among the states within 0.1 eV of the edge.", "A density-of-states mass is that of one band with both spins which would hold as many carriers.", "Spin–orbit coupling on its heavy atoms can change the masses markedly.", "The moments are held in their order, which a real crystal may have lost at 300 K. Another order, even of nearly the same energy, can halve or double a heavy mass.", "Values are capped at 50 mₑ. A heavier mass is only rough, and the interpolation's noise can make it far too light.", "Coordinates of k are in the reciprocal axes of the conventional cell.", "The remaining notes are on the crystal's structure and ground state.", "Nearly all the compounds of Fr from which the hull is built are copies of like elements' compounds, so a missing competing phase is likelier than usual.", "The magnetic orders were compared without spin–orbit coupling, which is strong on Rh, and can change which is lowest.", "r²SCAN+rVV10 can choose the wrong magnetic order, or give one to a crystal that really has none."], "caution": "Some of these results are doubtful; see the notes after them.", "values": {"electron_mass_mₑ": 4.1, "electron_masses_by_direction_mₑ": {"along a": 2.3, "along b": 3.4, "along c": "over 50"}, "electron_density_of_states_mass_mₑ": 7.4, "effective_density_of_conduction_states_at_300_K_per_cm3": 5e+20, "conduction_bottom_at": "near k = (0.38, 1, 0)", "distance_to_the_next_conduction_band_of_its_spin_eV": 0.16, "distance_to_the_conduction_bottom_of_the_other_spin_eV": 1.16, "hole_mass_mₑ": 2.4, "hole_masses_by_direction_mₑ": {"along b": 1.5, "along a": 1.8, "along c": 23}, "hole_density_of_states_mass_mₑ": 2.2, "effective_density_of_valence_states_at_300_K_per_cm3": 8.5e+19, "valence_top_at": "zone-boundary point k = (0, 0, 1)", "distance_to_the_next_valence_band_of_its_spin_eV": 0.0, "distance_to_the_valence_top_of_the_other_spin_eV": 0.74}, "structure": {"cell": {"a": 6.066, "b": 10.371, "c": 14.937}, "sites": [["Fr", "8i", 0, 0, 0.3366], ["Rh", "4a", 0, 0, 0], ["Rh", "8e", 0.25, 0.25, 0], ["S", "16m", 0, 0.1673, 0.104]], "relaxed_in": "r²SCAN+rVV10", "starting_structure": "a guess, made by putting other elements into another crystal's structure, with its cell estimated from like compounds, by learned potentials and a fit to DFT's volumes"}, "ground_state": {"method": "r²SCAN+rVV10", "program": "dft", "energy_above_hull_meV_per_atom": 0, "magnetic_order": "ferromagnetic", "kind_of_order_is_decided_in_this_method": false}, "notes_on_the_results": {"notes": ["Electrons, whose edge lies at a point near k = (0.38, 1, 0): 2.30 mₑ along a, 3.39 along b and 120 along c, with a harmonic mean of 4.06. Their density-of-states mass, that of one band with both spins which would hold as many carriers as all their valleys do, is 7.40 mₑ. At the edge's own wavevector, the next band of its spin lies 0.40 eV higher. Among the states within 0.1 eV of the edge, that vertical distance falls to about 0.16 eV. The other spin's edge lies about 1.16 eV higher.", "The gap of these bands, 0.26 eV, is well under HSE06's, 1.27, but HSE06 can overstate the gaps of such compounds, so either may be the nearer.", "The real crystal may be a metal, without these band edges.", "The remaining notes are on the crystal's structure and ground state.", "The magnetic order is undecided, since the lowest states are too close to rank with confidence.", "Calculated moments can open a gap as narrow as this crystal's in one that is really a metal, as r²SCAN's do in TaSe₂, though a real gap may also be wider."]}, "run_times": {"this_property": ["r²SCAN+rVV10 single point with band energies, 5 runs (9 atoms, 192 k-points, spin-polarised): from 40 s (bands at 48 k-points) to 73 s (bands at 279 k-points) on 16 vCPUs (Intel Xeon), summing to 4.5 min.", "BoltzTraP2, band interpolation and Boltzmann transport (9 atoms, 5 bands, 538 irreducible k-points): 4 s on 4 vCPUs (AMD EPYC).", "Together these used 73 vCPU-minutes."]}}